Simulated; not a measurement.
{"material": "R3m MoS₂(0001) on P-3m1 Ge₂Sb₂Te₅(0001)", "family": "junctions of semiconductors and insulators", "design": {"substrate": "Ge2Sb2Te5", "film": "MoS2 R3m", "fit": 1}, "method": "One abrupt interface between two stoichiometric slabs in vacuum, at 0 K, with the film strained to the substrate. Indices are on the axes of each space group's standard setting. Each crystal was relaxed beforehand in r²SCAN+rVV10 in VASP. The learned potential PET-MAD ranked its faces and endings, and with D3 chose the arrangement, and but for magnetic metals and some other magnets set the film's thinning and inner displacements and each slab's far face, which DFT holds as they are. r²SCAN+rVV10 in our DFT code (PAW, 480 eV, dipole correction) relaxed up to 6 Å on each side of the interface, and the same atoms of each slab alone, for up to three pairs of endings. The values are those of the pair with the highest work of separation less the cost of its two cuts, which is the potential's less what the bare slabs gain in DFT. Band edges are those of the unstrained bulk crystals in HSE06, plus any spin–orbit shift from r²SCAN in VASP, lined up by the atoms' potentials in each slab's middle, and followed to the interface along any field there.", "check_against_measurements": {"summary": "The valence offsets were compared with published measurements on 103 pairs, whatever face was measured, and the conduction offsets on 40, many of them derived from measured gaps. They were 0.91 and 0.93 eV off (root mean square). Half of the valence offsets were within 0.38 eV, but 19 missed by over 1 eV, and the worst by 3.9 eV. Sorted afterwards, those with a face that is said to be made neutral by a partly filled plane, or with a warning of a field, did no better than predicting no change, and those with a gap of over 6 eV were about 1.2 eV off. The work and the dipole are unchecked. About a fifth of the library was added after this comparison: most of its magnets, ordered alloys and semimetals, every crystal of over 24 atoms, and those with Pr, Nd or a noble gas.", "properties": {"valence offset": {"bar": "missed, with a mean error in a change of 0.92 eV, against a bar of 0.35 and 1.76 for predicting no change", "least_change_taken_as_resolved": "0.95 eV"}, "conduction offset": {"bar": "missed, with a mean error in a change of 0.70 eV, against a bar of 0.35 and 1.42 for predicting no change", "least_change_taken_as_resolved": "0.95 eV"}}}, "known_limit": "Our DFT code often warns that a k-mesh, which is shifted off Γ, lacks the crystal's symmetry. For 107 bulk crystals with that warning, the HSE06 gaps were within 0.1 eV of VASP's. Its effect on the slabs is untested.", "warnings": ["Spin–orbit coupling may close or invert Ge₂Sb₂Te₅'s gap, which these edges don't allow for, so they may be out by a few tenths of an eV.", "Ge₂Sb₂Te₅ is a small ordered cell, which stands for a crystal whose mixed atoms are usually disordered. Its gap and band edges may differ from a random one's by a few tenths of an eV.", "Nothing tests how far the two crystals would react in time, or whether this interface could be grown. Other faces, endings or oxygen contents can give very different values."], "substrate": {"formula": "Ge2Sb2Te5", "space_group": "P-3m1", "lattice_lengths_A": [4.243, 4.243, 17.33], "face": "(0001)", "cells_in_the_ending": 1, "outer_planes_before_relaxing": "Te, Sb at 1.7 Å", "on_the_relaxed_bare_face": "each element's outermost atom lies at a depth of 0.0 Å for Te, 1.7 Å for Sb and 5.4 Å for Ge", "hse06_gap_eV": 0.33, "r2scan_rvv10_gap_without_spin_orbit_coupling_eV": 0.37, "spin_orbit_coupling_included": true, "bare_ionisation_energy_eV": 4.68, "bare_electron_affinity_eV": 4.35}, "film": {"formula": "MoS2", "space_group": "R3m", "lattice_lengths_A": [3.178, 3.178, 18.608], "face": "(0001)", "cells_in_the_ending": 1, "outer_planes_before_relaxing": "S, Mo at 1.6 Å", "on_the_relaxed_bare_face": "each element's outermost atom lies at a depth of 0.0 Å for S and 1.5 Å for Mo", "note": "The lattice lengths are the unstrained crystal's, and the bare levels the strained film's.", "hse06_gap_eV": 1.41, "r2scan_rvv10_gap_without_spin_orbit_coupling_eV": 1.02, "spin_orbit_coupling_included": true, "bare_ionisation_energy_eV": 5.78, "bare_electron_affinity_eV": 4.37}, "fit": "7 cells of MoS₂(0001) on 4 of Ge₂Sb₂Te₅(0001), with [1-540] along [11-20], in 62.4 Å² and 156 atoms; the film is strained by +0.9% and +0.9% in the plane and −0.2% along its normal", "values": {"valence_offset_eV": -0.9, "conduction_offset_eV": 0.17, "work_of_separation_J_per_m2": 0.28, "shortest_distance_across_A": 3.55, "interface_dipole_eV": 0.2, "alignment": "straddling (type I), with the lower conduction edge in Ge₂Sb₂Te₅ and the higher valence edge in Ge₂Sb₂Te₅"}, "standard_errors": {}, "definitions": {"valence_offset_eV": "The film's valence edge less the substrate's.", "conduction_offset_eV": "The film's conduction edge less the substrate's.", "work_of_separation_J_per_m2": "The energy to part the interface into two relaxed slabs, with the film still strained.", "shortest_distance_across_A": "The shortest distance between an atom of the substrate and one of the film.", "interface_dipole_eV": "How far joining raises the film's levels against the substrate's, from where a common vacuum level puts them."}, "search": ["the learned potential PET-MAD, with D3's dispersion, relaxed 32 placings, and has a work of separation of 0.30 J/m² for this one", "Ge₂Sb₂Te₅ ends, before relaxing and in one cell of its face, in Te, Sb at 1.7 Å", "MoS₂ ends, before relaxing and in one cell of its face, in S, Mo at 1.6 Å"], "other_endings": [], "bonding": "shortest distance across 3.55 Å (S–Te, the film's atom first); contacts within 1.17 times their covalent radii and 0.7 Å of both atoms' shortest: none", "structure": {"cell_A": [[8.487, 0.0, 0.0], [-4.243, 7.35, 0.0], [0.0, 0.0, 71.68]], "symbols": "Te Sb Te Ge Te Ge Te Sb Te Te Sb Te Ge Te Ge Te Sb Te Te Sb Te Ge Te Ge Te Sb Te Te Sb Te Ge Te Ge Te Sb Te Te Sb Te Ge Te Ge Te Sb Te Te Sb Te Ge Te Ge Te Sb Te Te Sb Te Ge Te Ge Te Sb Te Te Sb Te Ge Te Ge Te Sb Te S Mo S S Mo S S Mo S S Mo S S Mo S S Mo S S Mo S S Mo S S Mo S S Mo S S Mo S S Mo S S Mo S S Mo S S Mo S S Mo S S Mo S S Mo S S Mo S S Mo S S Mo S S Mo S S Mo S S Mo S S Mo S S Mo S S Mo S S Mo S", "substrate_atoms": 72, "positions_from_the_learned_potential_A": [[2.12, 1.23, 7.6], [0.01, 0.0, 9.31], [0.0, 2.45, 11.32], [2.12, 1.22, 12.98], [0.0, 0.0, 14.7], [0.0, 2.45, 16.42], [2.12, 1.22, 18.08], [0.0, 0.0, 20.11], [0.0, 2.45, 21.81], [2.12, 1.22, 24.92], [0.0, 0.0, 26.62], [0.0, 2.45, 28.65], [2.12, 1.22, 30.31], [0.0, 0.0, 32.03], [0.0, 2.45, 33.75], [2.12, 1.23, 35.4], [4.24, 7.35, 37.43], [-0.01, 2.48, 39.11], [0.0, 4.9, 7.6], [-2.12, 3.68, 9.31], [-2.12, 6.13, 11.32], [0.0, 4.9, 12.98], [-2.12, 3.67, 14.7], [-2.12, 6.12, 16.42], [0.0, 4.9, 18.08], [-2.12, 3.67, 20.11], [-2.12, 6.12, 21.81], [0.0, 4.9, 24.92], [-2.12, 3.67, 26.62], [-2.12, 6.12, 28.65], [0.0, 4.9, 30.31], [-2.12, 3.67, 32.03], [-2.12, 6.12, 33.75], [0.0, 4.9, 35.4], [6.36, 3.67, 37.41], [-2.14, 6.1, 39.12], [6.37, 1.23, 7.6], [4.25, 0.0, 9.31], [4.25, 2.45, 11.32], [6.36, 1.22, 12.98], [4.24, 0.0, 14.7], [4.24, 2.45, 16.42], [6.36, 1.22, 18.08], [4.24, 0.0, 20.11], [4.24, 2.45, 21.81], [6.36, 1.22, 24.92], [4.24, 0.0, 26.62], [4.24, 2.45, 28.65], [6.36, 1.22, 30.31], [4.24, 0.0, 32.03], [4.24, 2.45, 33.75], [6.36, 1.22, 35.4], [-0.0, 7.34, 37.43], [4.26, 2.45, 39.11], [4.25, 4.9, 7.6], [2.13, 3.68, 9.31], [2.12, 6.13, 11.32], [4.24, 4.9, 12.98], [2.12, 3.67, 14.7], [2.12, 6.12, 16.42], [4.24, 4.9, 18.08], [2.12, 3.67, 20.11], [2.12, 6.12, 21.81], [4.24, 4.9, 24.92], [2.12, 3.67, 26.62], [2.12, 6.12, 28.65], [4.24, 4.9, 30.31], [2.12, 3.67, 32.03], [2.12, 6.12, 33.75], [4.24, 4.91, 35.39], [2.12, 3.68, 37.43], [2.11, 6.13, 39.13], [3.78, 5.84, 64.08], [4.39, 4.09, 62.53], [3.78, 5.84, 60.99], [-3.48, 7.24, 57.95], [-2.88, 5.49, 56.41], [-3.49, 7.24, 54.86], [-2.88, 5.49, 51.77], [3.79, 5.84, 50.22], [-2.88, 5.49, 48.67], [3.78, 5.84, 45.64], [4.39, 4.09, 44.09], [3.8, 5.84, 42.55], [0.75, 4.79, 64.08], [1.36, 3.04, 62.53], [0.75, 4.79, 60.99], [1.97, 6.19, 57.95], [2.58, 4.44, 56.41], [1.97, 6.19, 54.86], [2.58, 4.44, 51.77], [0.76, 4.79, 50.22], [2.58, 4.44, 48.67], [0.76, 4.79, 45.64], [1.36, 3.04, 44.1], [0.75, 4.78, 42.54], [3.18, 2.69, 64.08], [3.78, 0.94, 62.53], [3.18, 2.69, 60.99], [4.4, 4.09, 57.95], [5.0, 2.35, 56.41], [4.39, 4.09, 54.86], [5.0, 2.34, 51.77], [3.18, 2.7, 50.22], [5.0, 2.34, 48.67], [3.18, 2.69, 45.64], [3.79, 0.94, 44.1], [3.17, 2.69, 42.56], [6.21, 3.74, 64.08], [6.81, 1.99, 62.53], [6.21, 3.74, 60.99], [-1.06, 5.14, 57.95], [-0.45, 3.4, 56.41], [-1.06, 5.14, 54.86], [-0.45, 3.39, 51.77], [6.21, 3.74, 50.22], [-0.46, 3.39, 48.67], [6.21, 3.74, 45.64], [6.82, 1.99, 44.09], [6.22, 3.74, 42.54], [0.15, 1.64, 64.08], [-3.49, 7.24, 62.53], [0.14, 1.64, 60.99], [1.36, 3.04, 57.95], [1.97, 1.3, 56.41], [1.36, 3.04, 54.86], [1.97, 1.29, 51.77], [0.15, 1.65, 50.22], [1.97, 1.29, 48.67], [0.15, 1.64, 45.65], [-3.48, 7.23, 44.1], [0.15, 1.63, 42.56], [-1.67, 6.89, 64.08], [-1.07, 5.14, 62.53], [-1.67, 6.89, 60.99], [3.79, 0.94, 57.95], [0.15, 6.54, 56.41], [3.79, 0.94, 54.86], [0.15, 6.54, 51.77], [-1.67, 6.89, 50.22], [0.15, 6.54, 48.67], [-1.66, 6.89, 45.65], [-1.06, 5.14, 44.09], [-1.66, 6.9, 42.56], [5.6, 0.59, 64.08], [1.97, 6.19, 62.53], [5.6, 0.59, 60.99], [6.82, 1.99, 57.95], [7.43, 0.25, 56.41], [6.82, 1.99, 54.86], [7.43, 0.24, 51.77], [5.61, 0.6, 50.22], [7.42, 0.24, 48.67], [5.61, 0.59, 45.64], [1.97, 6.19, 44.09], [5.61, 0.59, 42.54]], "relaxed_positions_A": [[2.12, 1.23, 7.6], [0.01, 0.0, 9.31], [0.0, 2.45, 11.32], [2.12, 1.22, 12.98], [0.0, 0.0, 14.7], [0.0, 2.45, 16.42], [2.12, 1.22, 18.08], [0.0, 0.0, 20.11], [0.0, 2.45, 21.81], [2.12, 1.22, 24.92], [0.0, 0.0, 26.62], [0.0, 2.45, 28.65], [2.12, 1.22, 30.31], [0.0, 0.0, 32.03], [0.0, 2.45, 33.75], [2.14, 1.21, 35.43], [4.22, 7.36, 37.43], [0.01, 2.46, 39.13], [0.0, 4.9, 7.6], [-2.12, 3.68, 9.31], [-2.12, 6.13, 11.32], [0.0, 4.9, 12.98], [-2.12, 3.67, 14.7], [-2.12, 6.12, 16.42], [0.0, 4.9, 18.08], [-2.12, 3.67, 20.11], [-2.12, 6.12, 21.81], [0.0, 4.9, 24.92], [-2.12, 3.67, 26.62], [-2.12, 6.12, 28.65], [0.0, 4.9, 30.31], [-2.12, 3.67, 32.03], [-2.12, 6.12, 33.75], [0.03, 4.89, 35.43], [6.34, 3.69, 37.41], [-2.12, 6.09, 39.13], [6.37, 1.23, 7.6], [4.25, 0.0, 9.31], [4.25, 2.45, 11.32], [6.36, 1.22, 12.98], [4.24, 0.0, 14.7], [4.24, 2.45, 16.42], [6.36, 1.22, 18.08], [4.24, 0.0, 20.11], [4.24, 2.45, 21.81], [6.36, 1.22, 24.92], [4.24, 0.0, 26.62], [4.24, 2.45, 28.65], [6.36, 1.22, 30.31], [4.24, 0.0, 32.03], [4.24, 2.45, 33.75], [6.38, 1.21, 35.42], [-0.02, 7.36, 37.44], [4.28, 2.44, 39.14], [4.25, 4.9, 7.6], [2.13, 3.68, 9.31], [2.12, 6.13, 11.32], [4.24, 4.9, 12.98], [2.12, 3.67, 14.7], [2.12, 6.12, 16.42], [4.24, 4.9, 18.08], [2.12, 3.67, 20.11], [2.12, 6.12, 21.81], [4.24, 4.9, 24.92], [2.12, 3.67, 26.62], [2.12, 6.12, 28.65], [4.24, 4.9, 30.31], [2.12, 3.67, 32.03], [2.12, 6.12, 33.75], [4.26, 4.9, 35.42], [2.1, 3.69, 37.43], [2.13, 6.11, 39.15], [3.78, 5.84, 64.12], [4.39, 4.09, 62.57], [3.78, 5.84, 61.03], [-3.49, 7.24, 58.0], [-2.88, 5.49, 56.45], [-3.49, 7.24, 54.9], [-2.88, 5.49, 51.81], [3.79, 5.84, 50.26], [-2.88, 5.49, 48.71], [3.78, 5.83, 45.64], [4.39, 4.09, 44.1], [3.8, 5.84, 42.55], [0.75, 4.79, 64.12], [1.36, 3.04, 62.57], [0.75, 4.79, 61.03], [1.97, 6.19, 58.0], [2.58, 4.44, 56.45], [1.97, 6.19, 54.9], [2.58, 4.44, 51.81], [0.76, 4.79, 50.26], [2.57, 4.44, 48.71], [0.76, 4.79, 45.64], [1.36, 3.04, 44.11], [0.75, 4.79, 42.55], [3.18, 2.69, 64.12], [3.78, 0.94, 62.57], [3.18, 2.69, 61.03], [4.39, 4.09, 58.0], [5.0, 2.34, 56.45], [4.39, 4.09, 54.9], [5.0, 2.34, 51.81], [3.18, 2.69, 50.26], [5.0, 2.34, 48.71], [3.18, 2.69, 45.65], [3.79, 0.94, 44.11], [3.17, 2.69, 42.56], [6.21, 3.74, 64.12], [6.81, 1.99, 62.57], [6.21, 3.74, 61.03], [-1.06, 5.14, 58.0], [-0.46, 3.39, 56.45], [-1.06, 5.14, 54.9], [-0.45, 3.39, 51.81], [6.21, 3.74, 50.26], [-0.46, 3.39, 48.71], [6.21, 3.74, 45.64], [6.82, 1.99, 44.1], [6.21, 3.74, 42.55], [0.15, 1.64, 64.12], [-3.49, 7.24, 62.57], [0.14, 1.64, 61.03], [1.36, 3.04, 58.0], [1.97, 1.29, 56.45], [1.36, 3.04, 54.9], [1.97, 1.29, 51.81], [0.15, 1.64, 50.26], [1.97, 1.29, 48.71], [0.15, 1.64, 45.65], [-3.48, 7.24, 44.11], [0.15, 1.63, 42.57], [-1.67, 6.89, 64.12], [-1.07, 5.14, 62.57], [-1.67, 6.89, 61.03], [3.79, 0.94, 58.0], [0.15, 6.54, 56.45], [3.79, 0.94, 54.9], [0.15, 6.54, 51.81], [-1.67, 6.89, 50.26], [0.15, 6.54, 48.71], [-1.66, 6.89, 45.65], [-1.06, 5.14, 44.1], [-1.66, 6.9, 42.57], [5.6, 0.59, 64.12], [1.96, 6.19, 62.57], [5.6, 0.59, 61.03], [6.82, 1.99, 58.0], [7.43, 0.24, 56.45], [6.82, 1.99, 54.9], [7.43, 0.24, 51.81], [5.61, 0.59, 50.26], [7.42, 0.24, 48.71], [5.61, 0.59, 45.64], [1.97, 6.19, 44.09], [5.6, 0.59, 42.55]], "largest_force_eV_per_A": 0.035}, "run_times": ["structure search with the learned potential PET-MAD and D3 (156 atoms): 171 s on 16 vCPUs (AMD EPYC).", "r²SCAN+rVV10 potentials and edges of a bulk crystal in our DFT code, 2 runs (3 to 9 atoms): 9 s each on 16 vCPUs (AMD EPYC).", "HSE06 band edges of a bulk crystal in our DFT code, 2 runs (3 to 9 atoms): 17 s each on 16 vCPUs (AMD EPYC).", "r²SCAN+rVV10 relaxation of a slab in our DFT code, 3 runs (72 to 156 atoms): 34 to 274 s each on 16 vCPUs (Intel Xeon).", "r²SCAN+rVV10 single point of a slab in our DFT code (156 atoms): 173 s on 60 vCPUs (AMD EPYC).", "r²SCAN+rVV10 single point of a slab in our DFT code, 2 runs (72 to 84 atoms): 46 to 128 s each on 16 vCPUs (AMD EPYC)."]}